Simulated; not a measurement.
{"formula": "Sc6BSe5", "space_group": "C2/m", "property": "plasma frequency and Fermi velocity", "method": {"name": "r²SCAN", "program": "The DFT code and BoltzTraP2 26.3.1", "known_error": "In our tests on 28 metals, its plasma frequencies missed the measured ones by 13% in the median and were mostly too high, most of all in the magnets Fe and FeSn, at 1.7 and 2.6 times the measured."}, "notes": ["BoltzTraP2 interpolated the bands from 654 irreducible k-points. The sums over the Fermi surface are at 300 K, without spin–orbit coupling. The plasma frequency is Drude's, unscreened. All electrons are taken to have one mean free path λ, which isn't calculated. Correlations that make electrons heavier are left out."], "structure": {"cell": {"a": 6.621, "b": 11.439, "c": 6.603, "beta": 109.48}, "sites": [["Sc", "4i", 0.2186, 0, 0.7725], ["Sc", "8j", 0.2223, 0.1478, 0.2246], ["B", "2a", 0, 0, 0], ["Se", "2d", 0, 0.5, 0.5], ["Se", "4g", 0, 0.3343, 0], ["Se", "4h", 0, 0.1736, 0.5]], "relaxed_in": "r²SCAN", "starting_structure": "a guess, made by putting other elements into another crystal's structure, and relaxing or resizing it with learned potentials"}, "values": {"plasma_frequency_eV": 3.47, "rms_fermi_velocity_1e5_m_per_s": 4.31, "resistivity_times_mean_free_path_1e-16_ohm_m2": 18.3, "lowest_plasma_frequency_eV": 3.35, "highest_plasma_frequency_eV": 3.61, "resistivity_times_mean_free_path_along_best_axis_1e-16_ohm_m2": 16.4, "resistivity_times_mean_free_path_along_worst_axis_1e-16_ohm_m2": 19.9}, "ground_state": {"method": "r²SCAN", "program": "dft", "energy_above_hull_meV_per_atom": 0, "magnetic_order": "none"}, "notes_on_the_results": {"notes": ["The plasma frequency is 3.61 eV along b, 3.44 at 6° from a and 3.35 at 6° from the normal to the ab plane, with a root mean square of 3.47. On their own k-mesh, these sums have 0.49 states per eV and atom at the Fermi level.", "The resistivity times λ is 16.4 × 10⁻¹⁶ Ω m² along b, 19.1 at 18° from the normal to the bc plane and 19.9 at 18° from c, with a harmonic mean of 18.3."]}, "run_times": {"this_property": ["r²SCAN single point with band energies, 5 runs (12 atoms, 192 k-points): from 12 s (bands at 94 k-points) to 27 s (bands at 320 k-points) on 16 vCPUs (AMD EPYC), summing to 1.9 min.", "BoltzTraP2, band interpolation and Boltzmann transport, 3 runs (12 atoms, 4 bands): from 3 s (94 irreducible k-points) to 4 s (654 irreducible k-points) on 4 vCPUs (AMD EPYC), summing to 10 s.", "Together these used 31 vCPU-minutes."]}}